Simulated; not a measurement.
{"series": "Adsorption of aromatic rings on diamond(100)-(2×1), with one H on each dimer atom", "what_changes": "the ring", "about": "These values are gathered from the members' own records, and the series may have further members that aren't given here. A pair of members is compared in the methods that have both. The methods disagree on it if two put it in opposite orders, each by more than any stated margin, and it's otherwise too close to tell if one is within that margin. Signs are counted likewise. A percentage is null where the mean size is within the margin. Agreement between methods doesn't show that they're right.", "quantities": [{"quantity": "adsorption energy, in eV", "methods_and_checks": ["Plane-wave PAW DFT, with one adsorbate in a periodic slab's cell. A learned potential proposed the poses, r²SCAN+rVV10 relaxed the best, and the other functionals took its lowest structure, which they relaxed again on metals and left as it was elsewhere, so another form may be lower in them. Each value is for the lowest structure found in which the adsorbate stays whole, counted from the clean slab and the free adsorbate, and is negative for binding. A member that reacted in every start, or in effect in its lowest structure, is missing. Reactions weren't searched for and no barrier was calculated, so a member with no remark on a lower product may be only metastable too. Members can also differ in their cell, as each one's coverage shows, and unlike surfaces in their slab's thickness and in how fully they're ended."], "members": [{"member": "C6H6", "note": "1.0 per nm²; no bond to the surface; its class is unchecked against measurements", "r²SCAN+rVV10": -0.4, "rev-vdW-DF2": -0.35, "RPBE-D3": -0.38, "HSE06-D3": -0.43, "ωB97M-V": -0.49}, {"member": "pyridine", "note": "1.0 per nm²; no bond to the surface; its class is unchecked against measurements", "r²SCAN+rVV10": -0.41, "rev-vdW-DF2": -0.35, "RPBE-D3": -0.38, "HSE06-D3": -0.42, "ωB97M-V": -0.49}, {"member": "pyrrole", "note": "1.0 per nm²; no bond to the surface; its class is unchecked against measurements", "r²SCAN+rVV10": -0.38, "rev-vdW-DF2": -0.32, "RPBE-D3": -0.33, "HSE06-D3": -0.37, "ωB97M-V": -0.44}, {"member": "thiophene", "note": "1.0 per nm²; no bond to the surface; its class is unchecked against measurements", "r²SCAN+rVV10": -0.37, "rev-vdW-DF2": -0.32, "RPBE-D3": -0.35, "HSE06-D3": -0.41, "ωB97M-V": -0.45}, {"member": "imidazole", "note": "1.0 per nm²; no bond to the surface; its class is unchecked against measurements", "r²SCAN+rVV10": -0.38, "rev-vdW-DF2": -0.32, "RPBE-D3": -0.33, "HSE06-D3": -0.37, "ωB97M-V": -0.44}, {"member": "triazole", "note": "1.0 per nm²; no bond to the surface; its class is unchecked against measurements", "r²SCAN+rVV10": -0.34, "rev-vdW-DF2": -0.29, "RPBE-D3": -0.3, "HSE06-D3": -0.33, "ωB97M-V": -0.4}, {"member": "benzotriazole", "note": "1.0 per nm²; no bond to the surface; its class is unchecked against measurements", "r²SCAN+rVV10": -0.59, "rev-vdW-DF2": -0.51, "RPBE-D3": -0.52, "HSE06-D3": -0.59, "ωB97M-V": -0.7}], "agreement": {"margin": 0.05, "all methods": {"on_each_member's_sign": {"agree": 7, "disagree": 0}, "on_each_pair's_order": {"agree": 8, "disagree": 0, "too_close_to_tell": 13}}, "rev-vdW-DF2 against r²SCAN+rVV10": {"on_each_member's_sign": {"agree": 7, "disagree": 0}, "on_each_pair's_order": {"agree": 8, "disagree": 0, "too_close_to_tell": 13}, "mean_difference": 0.0586, "mean_absolute_difference_as_percent_of_the_mean_size": 14.3, "mean_absolute_difference_in_changes_between_members_as_percent_of_their_mean_size": 14.1}, "RPBE-D3 against r²SCAN+rVV10": {"on_each_member's_sign": {"agree": 7, "disagree": 0}, "on_each_pair's_order": {"agree": 8, "disagree": 0, "too_close_to_tell": 13}, "mean_difference": 0.04, "mean_absolute_difference_as_percent_of_the_mean_size": 9.8, "mean_absolute_difference_in_changes_between_members_as_percent_of_their_mean_size": 27.1}, "HSE06-D3 against r²SCAN+rVV10": {"on_each_member's_sign": {"agree": 7, "disagree": 0}, "on_each_pair's_order": {"agree": 8, "disagree": 0, "too_close_to_tell": 13}, "mean_difference": -0.00714, "mean_absolute_difference_as_percent_of_the_mean_size": 3.8, "mean_absolute_difference_in_changes_between_members_as_percent_of_their_mean_size": 29.4}, "ωB97M-V against r²SCAN+rVV10": {"on_each_member's_sign": {"agree": 7, "disagree": 0}, "on_each_pair's_order": {"agree": 8, "disagree": 0, "too_close_to_tell": 13}, "mean_difference": -0.0771, "mean_absolute_difference_as_percent_of_the_mean_size": 18.8, "mean_absolute_difference_in_changes_between_members_as_percent_of_their_mean_size": 27.1}}}]}